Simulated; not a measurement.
{"formula": "CaAgAl3", "space_group": "I4mm", "property": "Bader charges", "method": {"name": "r²SCAN, with Bader's analysis of the density", "program": "our DFT code", "known_error": "In our tests on over 100 crystals, our DFT code's and VASP's mean charges of an element differed by 0.01 e in the median, and by about 0.3 e at most, in perchlorates, where our DFT code's match a calculation with all the electrons."}, "notes": ["Sites are numbered by element in the order of the structure's list, and are given only where an element's atoms differ by 0.05 e or more.", "A Bader charge is not an oxidation state: in a salt it's usually smaller, and in an alloy it also counts how the atoms share the space.", "Our own script averages the atoms' charges, and gives any maximum of the density on a bond between two like atoms of a non-metal or metalloid to those atoms.", "Electrons between the atoms, as in an electride, count as an atom's unless the density has a maximum there."], "structure": {"cell": {"a": 4.157, "c": 11.825}, "sites": [["Ca", "2a", 0, 0, 0], ["Ag", "2a", 0, 0, 0.3919], ["Al", "2a", 0, 0, 0.61], ["Al", "4b", 0, 0.5, 0.2519]], "relaxed_in": "r²SCAN", "starting_structure": "a guess, made by putting other elements into another crystal's structure, and relaxing or resizing it with learned potentials"}, "values": {"mean_charges_e": {"Ca": 1.39, "Ag": -2.0, "Al": 0.2}, "charges_of_unlike_sites_e": {"Al1": -0.32, "Al2": 0.46}, "mean_basin_volumes_Å3": {"Ca": 14.6, "Ag": 31.6, "Al": 18.7}}, "ground_state": {"method": "r²SCAN", "program": "our DFT code", "energy_above_hull_meV_per_atom": 3, "magnetic_order": "none"}, "run_times": {"this_property": ["Our DFT code, r²SCAN single point with Bader charges (5 atoms, 864 k-points): 12 s on 4 vCPUs (AMD EPYC)."]}}